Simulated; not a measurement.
{"material": "I4/mmm Pt₂Si(101) on P2₁/m PbTi₃O₇(100)", "family": "metals on semiconductors and insulators", "design": {"substrate": "PbTi3O7", "film": "Pt2Si", "fit": 1}, "method": "One abrupt interface between two stoichiometric slabs in vacuum, at 0 K, with the film strained to the substrate. Indices are on the axes of each space group's standard setting. Each crystal was relaxed beforehand in r²SCAN+rVV10 in VASP. The learned potential PET-MAD ranked its faces and endings, and with D3 chose the arrangement, and but for magnetic metals and some other magnets set the film's thinning and inner displacements and each slab's far face, which DFT holds as they are. r²SCAN+rVV10 in our DFT code (PAW, 480 eV, dipole correction) relaxed up to 6 Å on each side of the interface, and the same atoms of each slab alone, for up to three pairs of endings. The values are those of the pair with the highest work of separation less the cost of its two cuts, which is the potential's less what the bare slabs gain in DFT. Band edges are those of the unstrained bulk crystals in HSE06, plus any spin–orbit shift from r²SCAN in VASP, lined up by the atoms' potentials in each slab's middle, and followed to the interface along any field there.", "check_against_measurements": {"summary": "The barriers were compared with published measurements on 249 pairs, whatever face was measured and with a pair's two barriers related by its measured gap, and were 0.45 eV off for electrons and 0.53 for holes (root mean square), with the largest misses on wide gaps. Their differences between two substrates under one metal beat predicting none, though for electrons only narrowly without the gaps of over 5 eV, but those between two metals on one substrate didn't: they were 0.44 eV off against 0.38, though 70% of those measured at 0.2 eV or more had the right sign. The works were compared with those of 62 pairs, mostly from liquid drops on ceramics or glass and then raised by 28% (the median by which the solid metals' calculated surface energies exceed their liquids' measured surface tensions), and were 0.76 J/m² too high on average, most of all on nitrides, SiC and diamond, and their differences were worse than predicting none (1.04 against 0.54 J/m²). The dipole is unchecked. Where two metals' barriers were calculated to differ by 0.65 eV or more, the measured difference was typically a third of that, so a ranking of metals is the calculation's, and may not hold in real contacts. The 25 electron barriers that were calculated at 0.6 eV or less, with 1.5 eV or more for holes, were 0.5 eV too low on average. About a fifth of the library was added after this comparison: most of its magnets, ordered alloys and semimetals, every crystal of over 24 atoms, and those with Pr, Nd or a noble gas. Eleven electron barriers with those metals, seven of them Cr's, were then 0.77 eV off, or 0.43 without Cr on BN, which was 2.2 eV too low. Three more were stopped unfinished.", "properties": {"electron barrier": {"bar": "missed, with an error in a change of substrate of 0.63 eV, against a bar of 0.40 and 1.31 for predicting no change", "least_change_taken_as_resolved": "0.65 eV"}, "hole barrier": {"bar": "missed, with an error in a change of substrate of 0.80 eV, against a bar of 0.40 and 1.71 for predicting no change", "least_change_taken_as_resolved": "0.8 eV"}}, "failed": {"a barrier's change between two metals on one substrate": "an error of 0.44 eV, against a bar of 0.40 and 0.38 for predicting no change", "work of separation": "an error in a change of 1.04 J/m², against a bar of 0.45 and 0.54 for predicting no change"}}, "known_limit": "Against measurements of liquid metals on crystals with a gap, this method's works of separation did worse than predicting no change. They are those of ideal, clean faces, and can be many times the measured ones, above all on diamond, SiC and nitrides.", "warnings": ["Nothing tests how far the two crystals would react in time, or whether this interface could be grown. Other faces, endings or oxygen contents can give very different values."], "caution": "Some of these results are doubtful; see the notes after them.", "substrate": {"formula": "PbTi3O7", "space_group": "P2_1/m", "lattice_lengths_A": [6.585, 3.808, 10.722], "face": "(100)", "cells_in_the_ending": 1, "outer_planes_before_relaxing": "PbO, O at 1.0 Å, TiO₂ at 1.6 Å, Ti at 2.0 Å (the cut goes through a plane of Pb₂O, and leaves it partly filled, with PbO)", "on_the_relaxed_bare_face": "each element's outermost atom lies at a depth of 0.0 Å for Pb, 0.3 Å for O and 1.8 Å for Ti", "hse06_gap_eV": 3.29, "r2scan_rvv10_gap_without_spin_orbit_coupling_eV": 2.32, "spin_orbit_coupling_included": true, "bare_ionisation_energy_eV": 5.72, "bare_electron_affinity_eV": 2.44}, "film": {"formula": "Pt2Si", "space_group": "I4/mmm", "lattice_lengths_A": [3.938, 3.938, 5.954], "face": "(101)", "cells_in_the_ending": 1, "outer_planes_before_relaxing": "Pt, Si at 0.8 Å, Pt at 1.6 Å", "on_the_relaxed_bare_face": "each element's outermost atom lies at a depth of 0.0 Å for Pt and 0.6 Å for Si", "note": "The lattice lengths are the unstrained crystal's, and the bare levels the strained film's.", "bare_work_function_eV": 4.93}, "fit": "6 cells of Pt₂Si(101) on 2 of PbTi₃O₇(100), with [010] along [010], in 81.7 Å² and 204 atoms; the film is strained by +0.1% and −3.3% in the plane and +2.3% along its normal", "values": {"electron_barrier_eV": 1.42, "hole_barrier_eV": 1.87, "work_of_separation_J_per_m2": 0.67, "shortest_distance_across_A": 2.16, "interface_dipole_eV": 1.08}, "standard_errors": {}, "definitions": {"electron_barrier_eV": "The substrate's conduction edge less the Fermi level.", "hole_barrier_eV": "The Fermi level less the substrate's valence edge.", "work_of_separation_J_per_m2": "The energy to part the interface into two relaxed slabs, with the film still strained.", "shortest_distance_across_A": "The shortest distance between an atom of the substrate and one of the film.", "interface_dipole_eV": "How far joining raises the film's levels against the substrate's, from where a common vacuum level puts them."}, "search": ["the learned potential PET-MAD, with D3's dispersion, relaxed 32 placings, and has a work of separation of 0.76 J/m² for this one", "PbTi₃O₇ ends, before relaxing and in one cell of its face, in PbO, O at 1.0 Å, TiO₂ at 1.6 Å, Ti at 2.0 Å (the cut goes through a plane of Pb₂O, and leaves it partly filled, with PbO)", "Pt₂Si ends, before relaxing and in one cell of its face, in Pt, Si at 0.8 Å, Pt at 1.6 Å"], "other_endings": [], "bonding": "shortest distance across 2.16 Å (Pt–O, the film's atom first); contacts within 1.17 times their covalent radii and 0.7 Å of both atoms' shortest: Pt–O 2.4 per nm² at 2.16–2.17 Å, Pt–Pb 2.4 per nm² at 2.78–2.79 Å", "structure": {"cell_A": [[3.808, 0.0, 0.0], [0.0, 21.444, 0.0], [0.0, 0.0, 46.08]], "symbols": "Pb O O O Ti O Ti O O Ti O O Ti O O Ti O Ti O O O Pb Pb O O O Ti O Ti O O Ti O O Ti O O Ti O Ti O O O Pb Pb O O O Ti O Ti O O Ti O O Ti O O Ti O Ti O O O Pb Pb O O O Ti O Ti O O Ti O O Ti O O Ti O Ti O O O Pb Pb O O O Ti O Ti O O Ti O O Ti O O Ti O Ti O O O Pb Pb O O O Ti O Ti O O Ti O O Ti O O Ti O Ti O O O Pb Pt Si Pt Pt Si Pt Pt Si Pt Pt Si Pt Pt Si Pt Pt Si Pt Pt Si Pt Pt Si Pt Pt Si Pt Pt Si Pt Pt Si Pt Pt Si Pt Pt Si Pt Pt Si Pt Pt Si Pt Pt Si Pt Pt Si Pt Pt Si Pt Pt Si Pt Pt Si Pt Pt Si Pt Pt Si Pt Pt Si Pt Pt Si Pt", "substrate_atoms": 132, "positions_from_the_learned_potential_A": [[2.68, 4.62, 6.75], [1.06, 6.36, 7.1], [0.9, 3.63, 7.75], [2.85, 0.63, 8.32], [2.87, 9.65, 8.56], [0.97, 9.14, 8.19], [0.98, 7.16, 8.64], [2.88, 7.55, 9.01], [0.95, 5.49, 9.64], [0.92, 3.53, 9.58], [2.83, 3.2, 9.72], [0.94, 1.58, 10.07], [2.84, 1.29, 10.21], [2.86, 9.93, 10.4], [0.96, 7.81, 10.94], [2.87, 8.14, 11.26], [2.86, 6.2, 11.59], [0.96, 5.78, 11.58], [0.94, 3.97, 11.6], [2.85, 1.45, 12.07], [2.86, 8.66, 12.94], [0.95, 0.26, 13.18], [2.86, 3.49, 13.27], [0.95, 5.81, 13.51], [0.95, 2.31, 14.31], [2.86, 10.49, 14.85], [2.86, 8.67, 14.87], [0.95, 8.26, 14.89], [0.95, 6.25, 15.23], [2.86, 6.67, 15.55], [0.95, 4.53, 16.05], [0.95, 2.54, 16.15], [2.86, 2.22, 16.31], [0.95, 0.59, 16.65], [2.86, 0.27, 16.82], [2.86, 9.01, 16.92], [0.95, 6.86, 17.42], [2.86, 7.28, 17.74], [2.86, 5.27, 18.07], [0.95, 4.86, 18.09], [0.95, 3.04, 18.12], [2.86, 0.5, 18.66], [2.86, 7.72, 19.45], [0.95, 10.04, 19.7], [2.86, 2.55, 19.79], [0.95, 4.88, 20.03], [0.96, 1.38, 20.86], [2.83, 9.56, 21.33], [2.84, 7.76, 21.39], [0.93, 7.33, 21.39], [0.93, 5.39, 21.71], [2.83, 5.73, 22.04], [0.93, 3.61, 22.59], [0.97, 1.57, 22.7], [2.87, 1.31, 22.83], [0.92, 10.38, 23.13], [2.83, 10.1, 23.31], [2.84, 8.06, 23.37], [0.91, 5.96, 23.93], [2.8, 6.34, 24.28], [2.82, 4.37, 24.77], [0.92, 3.87, 24.46], [0.95, 2.17, 24.66], [2.79, 10.15, 25.09], [2.71, 6.94, 25.93], [0.88, 8.96, 25.77], [2.68, 15.34, 6.75], [1.06, 17.08, 7.1], [0.9, 14.35, 7.75], [2.85, 11.35, 8.32], [2.87, 20.37, 8.56], [0.97, 19.86, 8.19], [0.98, 17.88, 8.64], [2.88, 18.27, 9.01], [0.95, 16.22, 9.64], [0.92, 14.25, 9.58], [2.83, 13.92, 9.72], [0.94, 12.3, 10.07], [2.84, 12.02, 10.21], [2.86, 20.65, 10.4], [0.96, 18.53, 10.94], [2.87, 18.86, 11.26], [2.86, 16.92, 11.59], [0.96, 16.5, 11.58], [0.94, 14.69, 11.6], [2.85, 12.17, 12.07], [2.86, 19.38, 12.94], [0.95, 10.98, 13.18], [2.86, 14.21, 13.27], [0.95, 16.53, 13.51], [0.95, 13.03, 14.31], [2.86, 21.21, 14.85], [2.86, 19.39, 14.87], [0.95, 18.98, 14.89], [0.95, 16.98, 15.23], [2.86, 17.4, 15.55], [0.95, 15.25, 16.05], [0.95, 13.26, 16.15], [2.86, 12.94, 16.31], [0.95, 11.31, 16.65], [2.86, 10.99, 16.82], [2.86, 19.73, 16.92], [0.95, 17.58, 17.42], [2.86, 18.0, 17.74], [2.86, 16.0, 18.07], [0.95, 15.59, 18.09], [0.95, 13.77, 18.12], [2.86, 11.22, 18.66], [2.86, 18.44, 19.45], [0.95, 20.77, 19.7], [2.86, 13.27, 19.79], [0.95, 15.6, 20.03], [0.94, 12.11, 20.85], [2.88, 20.27, 21.33], [2.88, 18.48, 21.39], [0.97, 18.05, 21.39], [0.98, 16.1, 21.71], [2.88, 16.45, 22.04], [0.97, 14.33, 22.59], [0.93, 12.3, 22.7], [2.84, 12.03, 22.83], [0.98, 21.1, 23.14], [2.89, 20.82, 23.32], [2.87, 18.78, 23.38], [1.0, 16.67, 23.93], [2.93, 17.06, 24.28], [2.9, 15.08, 24.77], [0.99, 14.58, 24.47], [0.96, 12.88, 24.66], [2.92, 20.87, 25.1], [3.03, 17.65, 25.94], [1.01, 19.68, 25.77], [0.04, 5.49, 39.33], [1.94, 4.26, 38.76], [1.94, 6.68, 37.79], [1.94, 4.32, 36.2], [1.94, 6.65, 35.34], [0.04, 5.41, 34.5], [1.94, 6.53, 32.86], [0.05, 5.28, 32.02], [1.97, 4.04, 31.14], [0.08, 5.26, 29.53], [1.97, 4.08, 28.57], [1.91, 6.36, 27.82], [0.04, 19.78, 39.33], [1.94, 18.56, 38.76], [1.94, 20.98, 37.79], [1.94, 18.62, 36.2], [1.94, 20.94, 35.34], [0.04, 19.7, 34.5], [1.94, 20.82, 32.86], [0.04, 19.59, 32.03], [1.94, 18.32, 31.21], [0.03, 19.47, 29.61], [1.94, 18.28, 28.72], [1.94, 20.71, 28.19], [1.94, 1.91, 39.33], [0.04, 0.69, 38.76], [0.04, 3.11, 37.79], [0.04, 0.75, 36.2], [0.04, 3.07, 35.34], [1.94, 1.83, 34.5], [0.04, 2.95, 32.86], [1.95, 1.71, 32.0], [0.05, 0.47, 31.13], [1.96, 1.72, 29.53], [0.05, 0.6, 28.51], [0.07, 2.91, 27.88], [0.04, 12.64, 39.33], [1.94, 11.41, 38.76], [1.94, 13.83, 37.79], [1.94, 11.47, 36.2], [1.94, 13.8, 35.34], [0.04, 12.55, 34.5], [1.94, 13.68, 32.86], [0.04, 12.43, 31.99], [1.94, 11.19, 31.12], [0.02, 12.45, 29.52], [1.93, 11.33, 28.49], [1.91, 13.64, 27.87], [1.94, 16.21, 39.33], [0.04, 14.98, 38.76], [0.04, 17.4, 37.79], [0.04, 15.04, 36.2], [0.04, 17.37, 35.34], [1.94, 16.13, 34.5], [0.04, 17.25, 32.86], [1.93, 16.0, 32.02], [0.01, 14.77, 31.14], [1.9, 15.98, 29.53], [0.01, 14.8, 28.57], [0.06, 17.09, 27.82], [1.94, 9.06, 39.33], [0.04, 7.83, 38.76], [0.04, 10.25, 37.79], [0.04, 7.9, 36.2], [0.04, 10.22, 35.34], [1.94, 8.98, 34.5], [0.04, 10.1, 32.86], [1.94, 8.87, 32.03], [0.04, 7.6, 31.21], [1.95, 8.74, 29.62], [0.04, 7.56, 28.72], [0.04, 9.99, 28.21]], "relaxed_positions_A": [[2.68, 4.62, 6.75], [1.06, 6.36, 7.1], [0.9, 3.63, 7.75], [2.85, 0.63, 8.32], [2.87, 9.65, 8.56], [0.97, 9.14, 8.19], [0.98, 7.16, 8.64], [2.88, 7.55, 9.01], [0.95, 5.49, 9.64], [0.92, 3.53, 9.58], [2.83, 3.2, 9.72], [0.94, 1.58, 10.07], [2.84, 1.29, 10.21], [2.86, 9.93, 10.4], [0.96, 7.81, 10.94], [2.87, 8.14, 11.26], [2.86, 6.2, 11.59], [0.96, 5.78, 11.58], [0.94, 3.97, 11.6], [2.85, 1.45, 12.07], [2.86, 8.66, 12.94], [0.95, 0.26, 13.18], [2.86, 3.49, 13.27], [0.95, 5.81, 13.51], [0.95, 2.31, 14.31], [2.86, 10.49, 14.85], [2.86, 8.67, 14.87], [0.95, 8.26, 14.89], [0.95, 6.25, 15.23], [2.86, 6.67, 15.55], [0.95, 4.53, 16.05], [0.95, 2.54, 16.15], [2.86, 2.22, 16.31], [0.95, 0.59, 16.65], [2.86, 0.27, 16.82], [2.86, 9.01, 16.92], [0.95, 6.86, 17.42], [2.86, 7.28, 17.74], [2.86, 5.27, 18.07], [0.95, 4.86, 18.09], [0.95, 3.04, 18.12], [2.86, 0.5, 18.66], [2.86, 7.72, 19.45], [0.95, 10.04, 19.7], [2.86, 2.55, 19.79], [0.95, 4.88, 20.03], [0.96, 1.39, 20.85], [2.83, 9.55, 21.33], [2.84, 7.75, 21.4], [0.94, 7.32, 21.39], [0.93, 5.38, 21.71], [2.83, 5.72, 22.04], [0.93, 3.61, 22.59], [0.97, 1.57, 22.7], [2.87, 1.29, 22.81], [0.93, 10.37, 23.14], [2.84, 10.08, 23.3], [2.85, 8.06, 23.37], [0.91, 5.95, 23.92], [2.79, 6.34, 24.28], [2.82, 4.37, 24.76], [0.92, 3.86, 24.46], [0.94, 2.15, 24.65], [2.8, 10.15, 25.09], [2.66, 6.98, 25.91], [0.9, 9.01, 25.8], [2.68, 15.34, 6.75], [1.06, 17.08, 7.1], [0.9, 14.35, 7.75], [2.85, 11.35, 8.32], [2.87, 20.37, 8.56], [0.97, 19.86, 8.19], [0.98, 17.88, 8.64], [2.88, 18.27, 9.01], [0.95, 16.22, 9.64], [0.92, 14.25, 9.58], [2.83, 13.92, 9.72], [0.94, 12.3, 10.07], [2.84, 12.02, 10.21], [2.86, 20.65, 10.4], [0.96, 18.53, 10.94], [2.87, 18.86, 11.26], [2.86, 16.92, 11.59], [0.96, 16.5, 11.58], [0.94, 14.69, 11.6], [2.85, 12.17, 12.07], [2.86, 19.38, 12.94], [0.95, 10.98, 13.18], [2.86, 14.21, 13.27], [0.95, 16.53, 13.51], [0.95, 13.03, 14.31], [2.86, 21.21, 14.85], [2.86, 19.39, 14.87], [0.95, 18.98, 14.89], [0.95, 16.98, 15.23], [2.86, 17.4, 15.55], [0.95, 15.25, 16.05], [0.95, 13.26, 16.15], [2.86, 12.94, 16.31], [0.95, 11.31, 16.65], [2.86, 10.99, 16.82], [2.86, 19.73, 16.92], [0.95, 17.58, 17.42], [2.86, 18.0, 17.74], [2.86, 16.0, 18.07], [0.95, 15.59, 18.09], [0.95, 13.77, 18.12], [2.86, 11.22, 18.66], [2.86, 18.44, 19.45], [0.95, 20.77, 19.7], [2.86, 13.27, 19.79], [0.95, 15.6, 20.03], [0.95, 12.11, 20.85], [2.88, 20.28, 21.33], [2.88, 18.47, 21.4], [0.97, 18.04, 21.39], [0.98, 16.1, 21.71], [2.89, 16.44, 22.04], [0.98, 14.33, 22.59], [0.94, 12.29, 22.7], [2.85, 12.01, 22.81], [0.98, 21.09, 23.14], [2.88, 20.81, 23.3], [2.87, 18.78, 23.37], [1.01, 16.67, 23.92], [2.93, 17.06, 24.28], [2.9, 15.09, 24.76], [1.0, 14.58, 24.45], [0.97, 12.87, 24.64], [2.92, 20.87, 25.09], [3.08, 17.69, 25.92], [1.01, 19.73, 25.8], [0.03, 5.47, 39.4], [1.93, 4.24, 38.83], [1.93, 6.66, 37.86], [1.93, 4.31, 36.28], [1.94, 6.63, 35.41], [0.03, 5.39, 34.58], [1.94, 6.51, 32.93], [0.04, 5.26, 32.08], [1.96, 4.04, 31.2], [0.06, 5.26, 29.58], [1.95, 4.1, 28.65], [1.92, 6.37, 27.85], [0.03, 19.77, 39.4], [1.93, 18.54, 38.83], [1.93, 20.96, 37.86], [1.93, 18.6, 36.28], [1.94, 20.93, 35.41], [0.03, 19.69, 34.58], [1.94, 20.81, 32.93], [0.03, 19.57, 32.1], [1.93, 18.31, 31.27], [0.02, 19.44, 29.67], [1.92, 18.26, 28.76], [1.92, 20.69, 28.26], [1.93, 1.9, 39.4], [0.03, 0.67, 38.83], [0.03, 3.09, 37.86], [0.03, 0.73, 36.28], [0.03, 3.06, 35.41], [1.93, 1.82, 34.58], [0.03, 2.94, 32.93], [1.94, 1.7, 32.06], [0.03, 0.46, 31.19], [1.95, 1.71, 29.58], [0.03, 0.57, 28.63], [0.05, 2.9, 27.99], [0.03, 12.62, 39.4], [1.93, 11.39, 38.83], [1.93, 13.81, 37.86], [1.93, 11.45, 36.28], [1.94, 13.78, 35.41], [0.03, 12.54, 34.58], [1.94, 13.66, 32.93], [0.03, 12.42, 32.06], [1.93, 11.19, 31.19], [0.02, 12.43, 29.58], [1.93, 11.29, 28.63], [1.91, 13.62, 27.99], [1.93, 16.19, 39.4], [0.03, 14.97, 38.83], [0.03, 17.39, 37.86], [0.03, 15.03, 36.28], [0.03, 17.35, 35.41], [1.93, 16.11, 34.58], [0.03, 17.23, 32.93], [1.92, 15.98, 32.08], [0.01, 14.76, 31.2], [1.9, 15.98, 29.58], [0.01, 14.82, 28.65], [0.04, 17.09, 27.85], [1.93, 9.05, 39.4], [0.03, 7.82, 38.83], [0.03, 10.24, 37.86], [0.03, 7.88, 36.28], [0.03, 10.21, 35.41], [1.93, 8.96, 34.58], [0.03, 10.09, 32.93], [1.94, 8.85, 32.1], [0.04, 7.59, 31.27], [1.95, 8.72, 29.67], [0.04, 7.53, 28.77], [0.04, 9.97, 28.27]], "largest_force_eV_per_A": 0.028}, "notes_on_the_results": {"warnings": ["PbTi₃O₇'s bare levels, and so the dipole, are those of its partly filled plane, and may be far from a real surface's. So may the line-up, where the crystals hardly bond."]}, "run_times": ["structure search with the learned potential PET-MAD and D3 (204 atoms): 544 s on 16 vCPUs (AMD EPYC).", "r²SCAN+rVV10 potentials and edges of a bulk crystal in our DFT code (22 atoms): 18 s on 16 vCPUs (AMD EPYC).", "HSE06 band edges of a bulk crystal in our DFT code (22 atoms): 10 s on 60 vCPUs (AMD EPYC).", "r²SCAN+rVV10 relaxation of a slab in our DFT code, 3 runs (72 to 204 atoms): 217 to 1,202 s each on 16 vCPUs (Intel Xeon).", "r²SCAN+rVV10 single point of a slab in our DFT code (204 atoms): 278 s on 60 vCPUs (AMD EPYC).", "r²SCAN+rVV10 single point of a slab in our DFT code, 2 runs (72 to 132 atoms): 145 to 175 s each on 16 vCPUs (Intel Xeon)."]}